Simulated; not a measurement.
{"formula": "Hf6AgAs2", "space_group": "P-62m", "property": "Bader charges", "method": {"name": "r²SCAN, with Bader's analysis of the density", "program": "our DFT code", "known_error": "In our tests on over 100 crystals, our DFT code's and VASP's mean charges of an element differed by 0.01 e in the median, and by about 0.3 e at most, in perchlorates, where our DFT code's match a calculation with all the electrons."}, "notes": ["Sites are numbered by element in the order of the structure's list, and are given only where an element's atoms differ by 0.05 e or more.", "A Bader charge is not an oxidation state: in a salt it's usually smaller, and in an alloy it also counts how the atoms share the space.", "Our own script averages the atoms' charges, and gives any maximum of the density on a bond between two like atoms of a non-metal or metalloid to those atoms.", "Electrons between the atoms, as in an electride, count as an atom's unless the density has a maximum there.", "The values leave out spin–orbit coupling."], "values": {"mean_charges_e": {"Hf": 0.95, "Ag": -1.97, "As": -1.87}, "charges_of_unlike_sites_e": {"Hf1": 0.89, "Hf2": 1.01}, "mean_basin_volumes_Å3": {"Hf": 17.5, "Ag": 23.0, "As": 24.5}}, "structure": {"cell": {"a": 7.465, "c": 3.668}, "sites": [["Hf", "3f", 0.4109, 0, 0], ["Hf", "3g", 0.7371, 0, 0.5], ["Ag", "1a", 0, 0, 0], ["As", "2d", "1/3", "2/3", 0.5]], "relaxed_in": "r²SCAN", "starting_structure": "a guess, made by putting other elements into a known structure and scaling its cell"}, "ground_state": {"method": "r²SCAN", "program": "our DFT code", "energy_above_hull_meV_per_atom": 134, "magnetic_order": "none"}, "run_times": {"this_property": ["Our DFT code, r²SCAN single point with Bader charges (9 atoms, 686 k-points): 1.7 min on 4 vCPUs (Intel Xeon)."]}}